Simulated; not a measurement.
{"series": "Core-level shifts of Ru in 4H-SiC", "what_changes": "its site, its partner and the charge", "about": "These values are gathered from the members' own records, and the series may have further members that aren't given here. A pair of members is compared in the methods that have both. The methods disagree on it if two put it in opposite orders, each by more than any stated margin, and it's otherwise too close to tell if one is within that margin. Signs are counted likewise. A percentage is null where the mean size is within the margin. Agreement between methods doesn't show that they're right.", "quantities": [{"quantity": "its Ru 3d shift, against the line of Ru_Si(0) in the same crystal, in eV", "methods_and_checks": ["Each is a ΔSCF shift in VASP, with a whole core hole, on r²SCAN's structure in a cell of 160 sites, and is positive for a higher binding energy. A small v is a vacancy. This method missed its lab check: r²SCAN's shifts of hosts' atoms were a mean 56% off those measured for the same bonds at surfaces, at interfaces and in films, mostly too large at charged defects and too small at neutral ones, and its shifts of guests were 89% off. That of Si–H in silicon had the wrong sign, and no metal's line was checked."], "members": [{"member": "Ru_i(+2)", "note": "The Ru has 6 Si at 2.16 to 2.65 Å and 6 C at 2.19 to 2.22 Å.", "r²SCAN": 1.54, "HSE06": 1.62, "PBEsol": 1.51}, {"member": "Ru_i(-2)", "note": "The Ru has 4 C at 2.09 to 2.11 Å and 6 Si at 2.26 to 2.28 Å.", "r²SCAN": -2.73, "HSE06": -3.02, "PBEsol": -2.35}], "agreement": {"margin": 0.1, "all methods": {"on_each_member's_sign": {"agree": 2, "disagree": 0}, "on_each_pair's_order": {"agree": 1, "disagree": 0}}, "HSE06 against r²SCAN": {"on_each_member's_sign": {"agree": 2, "disagree": 0}, "on_each_pair's_order": {"agree": 1, "disagree": 0}, "mean_difference": -0.105, "mean_absolute_difference_as_percent_of_the_mean_size": 8.7, "mean_absolute_difference_in_changes_between_members_as_percent_of_their_mean_size": 8.7}, "PBEsol against r²SCAN": {"on_each_member's_sign": {"agree": 2, "disagree": 0}, "on_each_pair's_order": {"agree": 1, "disagree": 0}, "mean_difference": 0.175, "mean_absolute_difference_as_percent_of_the_mean_size": 9.6, "mean_absolute_difference_in_changes_between_members_as_percent_of_their_mean_size": 9.6}}}]}